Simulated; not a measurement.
{"material": "Cc Cu₂SnS₃(010) on Fm-3m PbSe(110)", "family": "junctions of semiconductors and insulators", "design": {"substrate": "PbSe", "film": "Cu2SnS3", "fit": 1}, "method": "One abrupt interface between two stoichiometric slabs in vacuum, at 0 K, with the film strained to the substrate. Indices are on the axes of each space group's standard setting. Each crystal was relaxed beforehand in r²SCAN+rVV10 in VASP. The learned potential PET-MAD ranked its faces and endings, and with D3 chose the arrangement, and but for magnetic metals and some other magnets set the film's thinning and inner displacements and each slab's far face, which DFT holds as they are. r²SCAN+rVV10 in our DFT code (PAW, 480 eV, dipole correction) relaxed up to 6 Å on each side of the interface, and the same atoms of each slab alone, for up to three pairs of endings. The values are those of the pair with the highest work of separation less the cost of its two cuts, which is the potential's less what the bare slabs gain in DFT. Band edges are those of the unstrained bulk crystals in HSE06, plus any spin–orbit shift, lined up by the atoms' potentials in each slab's middle, and followed to the interface along any field there. The spin–orbit shifts of PbSe and Cu₂SnS₃ are HSE06's own, on that build. They're how far the whole zone's edges move, against the mean potential, when the coupling is turned on.", "check_against_measurements": {"summary": "The valence offsets were compared with published measurements on 103 pairs, whatever face was measured, and the conduction offsets on 40, many of them derived from measured gaps. They were 0.91 and 0.93 eV off (root mean square). Half of the valence offsets were within 0.38 eV, but 19 missed by over 1 eV, and the worst by 3.9 eV. Sorted afterwards, those with a face that is said to be made neutral by a partly filled plane, or with a warning of a field, did no better than predicting no change, and those with a gap of over 6 eV were about 1.2 eV off. The work and the dipole are unchecked. About a fifth of the library was added after this comparison: most of its magnets, ordered alloys and semimetals, every crystal of over 24 atoms, and those with Pr, Nd or a noble gas.", "properties": {"valence offset": {"bar": "missed, with a mean error in a change of 0.92 eV, against a bar of 0.35 and 1.76 for predicting no change", "least_change_taken_as_resolved": "0.95 eV"}, "conduction offset": {"bar": "missed, with a mean error in a change of 0.70 eV, against a bar of 0.35 and 1.42 for predicting no change", "least_change_taken_as_resolved": "0.95 eV"}}}, "known_limit": "Our DFT code often warns that a k-mesh, which is shifted off Γ, lacks the crystal's symmetry. For 107 bulk crystals with that warning, the HSE06 gaps were within 0.1 eV of VASP's. Its effect on the slabs is untested.", "warnings": ["Nothing tests how far the two crystals would react in time, or whether this interface could be grown. Other faces, endings or oxygen contents can give very different values."], "caution": "Some of these results are doubtful; see the notes after them.", "substrate": {"formula": "PbSe", "space_group": "Fm-3m", "lattice_lengths_A": [6.145, 6.145, 6.145], "face": "(110)", "cells_in_the_ending": 1, "outer_planes_before_relaxing": "PbSe, PbSe at 2.2 Å", "on_the_relaxed_bare_face": "each element's outermost atom lies at a depth of 0.0 Å for Se and 0.0 Å for Pb", "hse06_gap_eV": 0.15, "r2scan_rvv10_gap_without_spin_orbit_coupling_eV": 0.57, "spin_orbit_coupling_included": true, "bare_ionisation_energy_eV": 4.62, "bare_electron_affinity_eV": 4.47}, "film": {"formula": "Cu2SnS3", "space_group": "Cc", "lattice_lengths_A": [6.613, 11.466, 6.634], "face": "(010)", "cells_in_the_ending": 1, "outer_planes_before_relaxing": "CuSnS₂, Cu₂S₂ at 1.9 Å", "on_the_relaxed_bare_face": "each element's outermost atom lies at a depth of 0.0 Å for S, 0.8 Å for Cu and 0.8 Å for Sn", "note": "The lattice lengths are the unstrained crystal's, and the bare levels the strained film's.", "hse06_gap_eV": 0.6, "r2scan_rvv10_gap_without_spin_orbit_coupling_eV": 0.04, "spin_orbit_coupling_included": true, "bare_ionisation_energy_eV": 5.65, "bare_electron_affinity_eV": 5.05}, "fit": "2 cells of Cu₂SnS₃(010) on 3 of PbSe(110), with [101] along [1-1-2], in 80.1 Å² and 162 atoms; the film is strained by −1.4% and −1.8% in the plane and +1.5% along its normal", "values": {"valence_offset_eV": -0.45, "conduction_offset_eV": -0.0, "work_of_separation_J_per_m2": 0.6, "shortest_distance_across_A": 2.58, "interface_dipole_eV": 0.6, "alignment": "between types I and II, as the two conduction edges are nearly level"}, "standard_errors": {}, "definitions": {"valence_offset_eV": "The film's valence edge less the substrate's.", "conduction_offset_eV": "The film's conduction edge less the substrate's.", "work_of_separation_J_per_m2": "The energy to part the interface into two relaxed slabs, with the film still strained.", "shortest_distance_across_A": "The shortest distance between an atom of the substrate and one of the film.", "interface_dipole_eV": "How far joining raises the film's levels against the substrate's, from where a common vacuum level puts them."}, "search": ["the learned potential PET-MAD, with D3's dispersion, relaxed 32 placings of 2 pairs of endings, and has a work of separation of 0.66 J/m² for this one", "PbSe ends, before relaxing and in one cell of its face, in PbSe, PbSe at 2.2 Å", "Cu₂SnS₃ ends, before relaxing and in one cell of its face, in CuSnS₂, Cu₂S₂ at 1.9 Å"], "other_endings": ["in the same DFT with Cu₂SnS₃ ending in CuS, CuSnS₂ at 2.0 Å (the cut goes through a plane of Cu₂S₂, and leaves it partly filled, with CuS), which ranks 0.10 J/m² behind: valence offset −0.76 eV, conduction offset −0.32 eV, dipole +0.43 eV and work of separation 0.59 J/m², with a bare ionisation energy of 5.79 eV for Cu₂SnS₃ and Cu–Se nearest across (its joined cell's furthest atom, of S, moved 1.06 Å; less sure, for charge in r²SCAN's own bands)"], "bonding": "shortest distance across 2.58 Å (Sn–Se, the film's atom first); contacts within 1.17 times their covalent radii and 0.7 Å of both atoms' shortest: Sn–Se 1.2 per nm² at 2.58 Å, S–Pb 1.2 per nm² at 2.89 Å, Cu–Pb 1.2 per nm² at 3.13 Å", "structure": {"cell_A": [[4.345, 6.145, 0.0], [-8.69, 6.145, 0.0], [0.0, 0.0, 60.48]], "symbols": "Pb Se Pb Se Pb Se Pb Se Pb Se Pb Se Pb Se Pb Se Pb Se Pb Se Pb Se Pb Se Pb Se Pb Se Pb Se Pb Se Pb Se Pb Se Pb Se Pb Se Pb Se Pb Se Pb Se Pb Se Pb Se Pb Se Pb Se Pb Se Pb Se Pb Se Pb Se Pb Se Pb Se Cu S S Sn S Cu Cu S Sn S S Cu Cu S S Sn S Cu Cu S Sn S S Cu Cu S S Sn S Cu Cu S Sn S S Cu Cu S S Sn S Cu Cu S Sn S S Cu Cu S S Sn S Cu Cu S Sn S S Cu Cu S S Sn S Cu Cu S Sn S S Cu Cu S S Sn S Cu Cu S Sn S S Cu Cu S S Sn S Cu Cu S Sn S S Cu", "substrate_atoms": 66, "positions_from_the_learned_potential_A": [[-4.34, 6.34, 7.45], [-4.35, 9.13, 7.42], [-2.18, 9.23, 9.36], [-2.17, 6.14, 9.38], [-4.34, 6.17, 11.77], [-4.34, 9.18, 11.77], [-2.17, 9.22, 13.85], [-2.17, 6.14, 13.85], [-4.35, 6.14, 16.02], [-4.35, 9.22, 16.02], [-2.17, 9.22, 18.19], [-2.17, 6.14, 18.19], [-4.35, 6.14, 20.37], [-4.35, 9.22, 20.37], [-2.17, 9.22, 22.54], [-2.17, 6.14, 22.54], [-4.31, 6.15, 24.79], [-4.21, 9.19, 24.61], [-2.17, 9.25, 27.08], [-2.18, 6.16, 26.87], [-4.32, 6.41, 29.04], [-4.45, 9.31, 28.8], [0.0, 0.2, 7.45], [-0.0, 2.99, 7.42], [2.17, 3.08, 9.36], [-6.52, 6.14, 9.38], [0.0, 0.03, 11.77], [0.0, 3.04, 11.77], [2.17, 3.07, 13.85], [-6.52, 6.14, 13.85], [0.0, 0.0, 16.02], [0.0, 3.07, 16.02], [2.17, 3.07, 18.19], [-6.52, 6.14, 18.19], [0.0, 0.0, 20.37], [0.0, 3.07, 20.37], [2.17, 3.07, 22.54], [-6.52, 6.14, 22.54], [-8.65, 6.15, 24.68], [-0.11, 3.03, 24.61], [-6.45, 9.27, 26.8], [-6.52, 6.15, 27.07], [-0.06, 0.13, 29.24], [0.11, 3.02, 28.65], [0.0, 6.34, 7.45], [-0.0, 9.13, 7.42], [-2.18, 3.08, 9.36], [2.17, 6.14, 9.38], [0.0, 6.17, 11.77], [0.0, 9.18, 11.77], [-2.17, 3.07, 13.85], [2.17, 6.14, 13.85], [0.0, 6.14, 16.02], [-4.35, 3.07, 16.02], [-2.17, 3.07, 18.19], [2.17, 6.14, 18.19], [0.0, 6.14, 20.37], [-4.35, 3.07, 20.37], [-2.17, 3.07, 22.54], [2.17, 6.14, 22.54], [-0.06, 6.23, 24.74], [-0.01, 9.19, 24.59], [-2.11, 3.1, 26.92], [2.15, 6.17, 27.22], [0.07, 5.92, 29.29], [0.13, 9.04, 29.23], [-2.09, 3.27, 52.39], [-1.92, 5.36, 53.04], [0.34, 8.57, 53.06], [0.36, 6.16, 52.87], [-2.75, 8.35, 51.14], [3.67, 6.06, 51.12], [1.59, 3.02, 51.1], [1.56, 5.28, 50.89], [-1.8, 2.93, 49.22], [-1.71, 5.42, 49.16], [0.26, 8.37, 49.11], [0.49, 6.1, 49.09], [1.57, 3.03, 47.19], [1.36, 5.3, 47.15], [-2.79, 8.49, 47.09], [3.63, 6.01, 47.05], [0.47, 8.36, 45.37], [0.4, 6.09, 45.24], [-3.94, 9.17, 45.22], [-1.71, 5.28, 45.09], [-0.71, 9.08, 43.41], [1.55, 5.42, 43.37], [-2.99, 8.37, 43.31], [-2.77, 6.11, 43.26], [-1.69, 3.03, 41.37], [-1.9, 5.3, 41.33], [0.46, 8.49, 41.27], [0.37, 6.01, 41.23], [-2.79, 8.36, 39.55], [3.66, 6.09, 39.42], [1.49, 3.02, 39.4], [1.55, 5.28, 39.28], [-1.8, 2.94, 37.59], [-1.71, 5.42, 37.55], [0.27, 8.37, 37.49], [0.48, 6.11, 37.44], [1.54, 3.11, 35.59], [1.32, 5.36, 35.49], [-2.75, 8.48, 35.5], [3.61, 6.01, 35.43], [0.44, 8.35, 33.6], [0.51, 6.07, 33.43], [-3.94, 9.08, 33.6], [-1.63, 5.22, 33.5], [-0.73, 9.29, 31.66], [1.57, 5.27, 31.57], [-2.96, 8.4, 31.68], [-3.14, 6.29, 32.29], [-4.26, 9.41, 52.39], [-4.09, 11.51, 53.04], [-6.18, 8.57, 53.06], [-6.16, 6.16, 52.87], [-0.58, 2.21, 51.14], [-2.85, 6.06, 51.12], [-0.59, 9.16, 51.1], [-4.96, 5.28, 50.89], [-3.97, 9.08, 49.22], [-3.88, 11.57, 49.16], [-6.25, 8.37, 49.11], [-6.03, 6.1, 49.09], [-0.61, 9.18, 47.19], [-5.16, 5.3, 47.15], [-0.62, 2.35, 47.09], [-2.89, 6.01, 47.05], [-6.05, 8.36, 45.37], [-6.12, 6.09, 45.24], [-1.77, 3.02, 45.22], [-3.88, 11.43, 45.09], [1.46, 2.94, 43.41], [-4.97, 5.42, 43.37], [-0.81, 2.23, 43.31], [3.74, 6.11, 43.26], [-3.86, 9.18, 41.37], [-4.07, 11.44, 41.33], [-6.05, 8.49, 41.27], [-6.14, 6.01, 41.23], [-0.62, 2.21, 39.55], [-2.86, 6.09, 39.42], [-0.68, 9.17, 39.4], [-4.97, 5.28, 39.28], [-3.97, 9.08, 37.59], [-3.88, 11.56, 37.55], [-6.25, 8.37, 37.49], [-6.03, 6.11, 37.44], [-0.54, 9.13, 35.48], [-5.13, 5.26, 35.56], [-0.62, 2.35, 35.49], [-2.87, 6.0, 35.4], [-6.08, 8.44, 33.81], [-6.13, 6.22, 33.75], [-1.77, 2.95, 33.59], [-3.83, 11.38, 33.55], [1.75, 2.71, 31.48], [-5.18, 5.57, 31.76], [-0.7, 2.28, 31.76], [3.43, 6.29, 32.17]], "relaxed_positions_A": [[-4.34, 6.34, 7.45], [-4.35, 9.13, 7.42], [-2.18, 9.23, 9.36], [-2.17, 6.14, 9.38], [-4.34, 6.17, 11.77], [-4.34, 9.18, 11.77], [-2.17, 9.22, 13.85], [-2.17, 6.14, 13.85], [-4.35, 6.14, 16.02], [-4.35, 9.22, 16.02], [-2.17, 9.22, 18.19], [-2.17, 6.14, 18.19], [-4.35, 6.14, 20.37], [-4.35, 9.22, 20.37], [-2.17, 9.22, 22.54], [-2.17, 6.14, 22.54], [-4.31, 6.14, 24.72], [-4.23, 9.21, 24.63], [-2.19, 9.24, 27.06], [-2.17, 6.14, 26.86], [-4.3, 6.39, 28.99], [-4.49, 9.27, 28.85], [0.0, 0.2, 7.45], [-0.0, 2.99, 7.42], [2.17, 3.08, 9.36], [-6.52, 6.14, 9.38], [0.0, 0.03, 11.77], [0.0, 3.04, 11.77], [2.17, 3.07, 13.85], [-6.52, 6.14, 13.85], [0.0, 0.0, 16.02], [0.0, 3.07, 16.02], [2.17, 3.07, 18.19], [-6.52, 6.14, 18.19], [0.0, 0.0, 20.37], [0.0, 3.07, 20.37], [2.17, 3.07, 22.54], [-6.52, 6.14, 22.54], [-8.65, 6.14, 24.64], [-0.09, 3.05, 24.62], [-6.46, 9.25, 26.8], [-6.54, 6.13, 27.08], [-0.06, 0.1, 29.15], [0.11, 3.02, 28.68], [0.0, 6.34, 7.45], [-0.0, 9.13, 7.42], [-2.18, 3.08, 9.36], [2.17, 6.14, 9.38], [0.0, 6.17, 11.77], [0.0, 9.18, 11.77], [-2.17, 3.07, 13.85], [2.17, 6.14, 13.85], [0.0, 6.14, 16.02], [-4.35, 3.07, 16.02], [-2.17, 3.07, 18.19], [2.17, 6.14, 18.19], [0.0, 6.14, 20.37], [-4.35, 3.07, 20.37], [-2.17, 3.07, 22.54], [2.17, 6.14, 22.54], [-0.04, 6.22, 24.68], [-0.02, 9.21, 24.65], [-2.09, 3.09, 26.86], [2.14, 6.16, 27.18], [0.01, 5.95, 29.17], [0.15, 9.05, 29.21], [-2.08, 3.24, 52.38], [-1.9, 5.33, 53.03], [0.35, 8.54, 53.05], [0.37, 6.13, 52.86], [-2.74, 8.32, 51.13], [3.68, 6.03, 51.11], [1.6, 2.99, 51.09], [1.57, 5.25, 50.88], [-1.79, 2.9, 49.21], [-1.7, 5.39, 49.15], [0.28, 8.34, 49.09], [0.51, 6.07, 49.08], [1.58, 3.0, 47.18], [1.37, 5.27, 47.14], [-2.78, 8.46, 47.08], [3.64, 5.98, 47.04], [0.48, 8.33, 45.35], [0.41, 6.06, 45.23], [-3.93, 9.14, 45.2], [-1.7, 5.25, 45.08], [-0.7, 9.05, 43.4], [1.56, 5.39, 43.35], [-2.97, 8.34, 43.3], [-2.76, 6.08, 43.25], [-1.68, 3.0, 41.36], [-1.89, 5.27, 41.32], [0.48, 8.46, 41.26], [0.39, 5.98, 41.22], [-2.78, 8.33, 39.54], [3.67, 6.06, 39.41], [1.5, 2.99, 39.39], [1.56, 5.25, 39.27], [-1.78, 2.91, 37.58], [-1.7, 5.39, 37.54], [0.28, 8.34, 37.48], [0.5, 6.08, 37.43], [1.56, 3.1, 35.6], [1.33, 5.34, 35.45], [-2.75, 8.47, 35.47], [3.64, 5.99, 35.41], [0.46, 8.37, 33.59], [0.51, 6.1, 33.42], [-3.94, 9.1, 33.57], [-1.62, 5.25, 33.47], [-0.7, 9.3, 31.63], [1.53, 5.31, 31.55], [-2.94, 8.41, 31.67], [-3.15, 6.31, 32.27], [-4.25, 9.38, 52.38], [-4.08, 11.48, 53.03], [-6.17, 8.54, 53.05], [-6.14, 6.13, 52.86], [-0.56, 2.18, 51.13], [-2.84, 6.03, 51.11], [-0.57, 9.13, 51.09], [-4.95, 5.25, 50.88], [-3.96, 9.05, 49.21], [-3.87, 11.54, 49.15], [-6.24, 8.34, 49.09], [-6.01, 6.07, 49.08], [-0.59, 9.15, 47.18], [-5.15, 5.27, 47.14], [-0.61, 2.32, 47.08], [-2.87, 5.98, 47.04], [-6.04, 8.33, 45.35], [-6.1, 6.06, 45.23], [-1.76, 2.99, 45.2], [-3.87, 11.4, 45.08], [1.47, 2.91, 43.4], [-4.95, 5.39, 43.35], [-0.8, 2.2, 43.3], [3.76, 6.08, 43.25], [-3.85, 9.15, 41.36], [-4.06, 11.41, 41.32], [-6.04, 8.46, 41.26], [-6.13, 5.98, 41.22], [-0.6, 2.18, 39.54], [-2.84, 6.06, 39.41], [-0.67, 9.14, 39.39], [-4.95, 5.25, 39.27], [-3.96, 9.05, 37.58], [-3.87, 11.53, 37.54], [-6.23, 8.34, 37.48], [-6.02, 6.08, 37.43], [-0.55, 9.14, 35.48], [-5.14, 5.25, 35.54], [-0.6, 2.33, 35.47], [-2.86, 5.99, 35.4], [-6.09, 8.47, 33.75], [-6.1, 6.24, 33.72], [-1.76, 2.99, 33.6], [-3.8, 11.39, 33.51], [1.66, 2.79, 31.46], [-5.18, 5.57, 31.74], [-0.75, 2.25, 31.77], [3.42, 6.26, 32.15]], "largest_force_eV_per_A": 0.071}, "notes_on_the_results": {"warnings": ["Spin–orbit coupling may close or invert PbSe's gap, so its edges may be out by a few tenths of an eV.", "r²SCAN all but closes Cu₂SnS₃'s gap, so its edges are less sure.", "The joined cell has next to no gap in r²SCAN, so the offsets depend on how the states there are filled.", "The comparison with measurements had no search of the whole zone, and took every spin–orbit shift from r²SCAN, so it doesn't test how the edges of PbSe and Cu₂SnS₃ are found here."]}, "run_times": ["structure search with the learned potential PET-MAD and D3 (162 atoms): 343 s on 16 vCPUs (AMD EPYC).", "r²SCAN+rVV10 potentials and edges of a bulk crystal in our DFT code, 2 runs (2 to 12 atoms): 4 to 27 s each on 16 vCPUs (AMD EPYC, Intel Xeon).", "HSE06 band edges of a bulk crystal in our DFT code, 2 runs (2 to 12 atoms): 6 to 27 s each on 16 vCPUs (AMD EPYC).", "r²SCAN+rVV10 relaxation of a slab in our DFT code, 5 runs (66 to 162 atoms): 59 to 1,690 s each on 16 vCPUs (AMD EPYC, Intel Xeon).", "r²SCAN+rVV10 single point of a slab in our DFT code, 5 runs (66 to 162 atoms): 68 to 325 s each on 16 vCPUs (AMD EPYC, Intel Xeon).", "HSE06 band edges of PbSe, at listed points and over the zone, in our DFT code (2 atoms): 9 s on 16 vCPUs (Intel Xeon).", "HSE06 band edges of PbSe over the zone, without and with spin–orbit coupling, each started from r²SCAN, in our DFT code (2 atoms): 41 s on 16 vCPUs (Intel Xeon).", "HSE06 band edges of Cu₂SnS₃, at listed points and over the zone, in our DFT code (12 atoms): 26 s on 16 vCPUs (AMD EPYC).", "HSE06 band edges of Cu₂SnS₃ over the zone, without and with spin–orbit coupling, each started from r²SCAN, in our DFT code (12 atoms): 760 s on 16 vCPUs (Intel Xeon)."]}